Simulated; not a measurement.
{"material": "I4₁md TaAs(001) on I23 Bi₁₂GeO₂₀(100)", "family": "metals on semiconductors and insulators", "design": {"substrate": "Bi12GeO20", "film": "TaAs", "fit": 1}, "method": "One abrupt interface between two stoichiometric slabs in vacuum, at 0 K, with the film strained to the substrate. The bulk runs that line the slabs up are on that build too, but HSE06's edges are from an earlier one, and keep the places that they have there against the middle of r²SCAN+rVV10's gap. Indices are on the axes of each space group's standard setting. Each crystal was relaxed beforehand in r²SCAN+rVV10 in VASP. The learned potential PET-MAD ranked its faces and endings, and with D3 chose the arrangement, and but for magnetic metals and some other magnets set the film's thinning and inner displacements and each slab's far face, which DFT holds as they are. On earlier builds of our DFT code (PAW, 480 eV, dipole correction), r²SCAN+rVV10 first relaxed up to 6 Å on each side of the interface, and the same atoms of each slab alone, for up to three pairs of endings. The reported pair is the one that then had the highest work of separation less the cost of its two cuts, which is the potential's less what the bare slabs gain in DFT. The (001) of TaAs is cut with its metal outermost. Wherever its bare slab's outer plane isn't yet wholly of As, the method starts that slab again with its outer bilayer slid and turned over, so that each Ta lies over an atom of As in the next bilayer, and each As over one of Ta. The film is then joined to the substrate again. PET-MAD, with D3, tries 48 placings of the two relaxed slabs as rigid bodies, and r²SCAN+rVV10 relaxes the best. That cell ends 0.94 J/m² above the first, so the first is reported. In the reported joined cell, TaAs's outer plane is still wholly of Ta. The other bare slab is the search's own, and may not be its lowest. Band edges are those of the unstrained bulk crystals in HSE06, plus any spin–orbit shift, lined up by the atoms' potentials in each slab's middle, and followed to the interface along any field there. The spin–orbit shifts of Bi₁₂GeO₂₀ are HSE06's own, on that build. They're how far the whole zone's edges move, against the mean potential, when the coupling is turned on.", "check_against_measurements": {"summary": "The barriers were compared with published measurements on 249 pairs, whatever face was measured and with a pair's two barriers related by its measured gap, and were 0.45 eV off for electrons and 0.53 for holes (root mean square), with the largest misses on wide gaps. Their differences between two substrates under one metal beat predicting none, though for electrons only narrowly without the gaps of over 5 eV, but those between two metals on one substrate didn't: they were 0.44 eV off against 0.38, though 70% of those measured at 0.2 eV or more had the right sign. The works were compared with those of 62 pairs, mostly from liquid drops on ceramics or glass and then raised by 28% (the median by which the solid metals' calculated surface energies exceed their liquids' measured surface tensions), and were 0.76 J/m² too high on average, most of all on nitrides, SiC and diamond, and their differences were worse than predicting none (1.04 against 0.54 J/m²). The dipole is unchecked. Where two metals' barriers were calculated to differ by 0.65 eV or more, the measured difference was typically a third of that, so a ranking of metals is the calculation's, and may not hold in real contacts. The 25 electron barriers that were calculated at 0.6 eV or less, with 1.5 eV or more for holes, were 0.5 eV too low on average. About a fifth of the library was added after this comparison: most of its magnets, ordered alloys and semimetals, every crystal of over 24 atoms, and those with Pr, Nd or a noble gas. Eleven electron barriers with those metals, seven of them Cr's, were then 0.77 eV off, or 0.43 without Cr on BN, which was 2.2 eV too low. Three more were stopped unfinished.", "properties": {"electron barrier": {"bar": "missed, with an error in a change of substrate of 0.63 eV, against a bar of 0.40 and 1.31 for predicting no change", "least_change_taken_as_resolved": "0.65 eV"}, "hole barrier": {"bar": "missed, with an error in a change of substrate of 0.80 eV, against a bar of 0.40 and 1.71 for predicting no change", "least_change_taken_as_resolved": "0.8 eV"}}, "failed": {"a barrier's change between two metals on one substrate": "an error of 0.44 eV, against a bar of 0.40 and 0.38 for predicting no change", "work of separation": "an error in a change of 1.04 J/m², against a bar of 0.45 and 0.54 for predicting no change"}}, "known_limit": "Against measurements of liquid metals on crystals with a gap, this method's works of separation did worse than predicting no change. They are those of ideal, clean faces, and can be many times the measured ones, above all on diamond, SiC and nitrides.", "warnings": ["Only those faces of Bi₁₂GeO₂₀ that have small cells were tried, so it may have one of lower energy.", "Nothing tests how far the two crystals would react in time, or whether this interface could be grown. Other faces, endings or oxygen contents can give very different values."], "caution": "Some of these results are doubtful; see the notes after them.", "substrate": {"formula": "Bi12GeO20", "space_group": "I23", "lattice_lengths_A": [10.113, 10.113, 10.113], "face": "(100)", "cells_in_the_ending": 1, "outer_planes_before_relaxing": "O₂, Bi₂GeO₄ at 1.0 Å, Bi₂ at 1.2 Å, O₂ at 2.0 Å", "on_the_relaxed_bare_face": "each element's outermost atom lies at a depth of 0.0 Å for O, 0.8 Å for Bi and 0.8 Å for Ge", "hse06_gap_eV": 3.22, "r2scan_rvv10_gap_without_spin_orbit_coupling_eV": 2.82, "spin_orbit_coupling_included": true, "bare_ionisation_energy_eV": 6.66, "bare_electron_affinity_eV": 3.44}, "film": {"formula": "TaAs", "space_group": "I4_1md", "lattice_lengths_A": [3.437, 3.437, 11.67], "face": "(001)", "cells_in_the_ending": 1, "outer_planes_before_relaxing": "Ta, As at 1.0 Å, Ta at 2.9 Å", "on_the_relaxed_bare_face": "each element's outermost atom lies at a depth of 0.0 Å for As and 1.1 Å for Ta", "note": "The lattice lengths are the unstrained crystal's, and the bare levels the strained film's.", "bare_work_function_eV": 4.28}, "fit": "9 cells of TaAs(001) on 1 of Bi₁₂GeO₂₀(100), with [010] along [001], in 102.3 Å² and 204 atoms; the film is strained by −1.9% and −1.9% in the plane and +1.9% along its normal", "values": {"electron_barrier_eV": 0.9, "hole_barrier_eV": 2.32, "work_of_separation_J_per_m2": 1.38, "shortest_distance_across_A": 1.8, "interface_dipole_eV": -0.05}, "standard_errors": {}, "definitions": {"electron_barrier_eV": "The substrate's conduction edge less the Fermi level.", "hole_barrier_eV": "The Fermi level less the substrate's valence edge.", "work_of_separation_J_per_m2": "The energy to part the interface into two relaxed slabs, with the film still strained.", "shortest_distance_across_A": "The shortest distance between an atom of the substrate and one of the film.", "interface_dipole_eV": "How far joining raises the film's levels against the substrate's, from where a common vacuum level puts them."}, "search": ["the learned potential PET-MAD, with D3's dispersion, relaxed 32 placings of 2 pairs of endings, and has a work of separation of 3.72 J/m² for this one, against its own bare slabs", "Bi₁₂GeO₂₀ ends, before relaxing and in one cell of its face, in O₂, Bi₂GeO₄ at 1.0 Å, Bi₂ at 1.2 Å, O₂ at 2.0 Å", "TaAs ends, before relaxing and in one cell of its face, in Ta, As at 1.0 Å, Ta at 2.9 Å"], "other_endings": ["ranked 0.21 J/m² behind, before the first pair was started again, was the pair with Bi₁₂GeO₂₀ ending in O₂, Bi₄O₂ at 0.5 Å, O₄ at 1.2 Å, Bi₄O₂ at 1.8 Å", "only the first pair of endings was started again, so the others' values aren't given"], "bonding": "shortest distance across 1.80 Å (Ta–O, the film's atom first); contacts within 1.17 times their covalent radii and 0.7 Å of both atoms' shortest: Ta–O 10.8 per nm² at 1.80–2.26 Å, Ta–Bi 4.9 per nm² at 3.10–3.24 Å, As–Bi 1.0 per nm² at 3.11 Å", "structure": {"cell_A": [[10.113, 0.0, 0.0], [0.0, 10.113, 0.0], [0.0, 0.0, 44.8]], "symbols": "O O Bi Bi Bi Bi O O O O O O O O Bi Bi Bi Bi O O O O Bi Bi O O Ge O O Bi Bi O O O O Bi Bi Bi Bi O O O O O O O O Bi Bi Bi Bi O O O O Bi Bi O O Ge O O Bi Bi O O O O Bi Bi Bi Bi O O O O O O O O Bi Bi Bi Bi O O O O Bi Bi O O Ge O O Bi Bi O O O O Bi Bi Bi Bi O O O O O O O O Bi Bi Bi Bi O O O O Bi Bi O O Ge O O Bi Bi O O As Ta As Ta As Ta As Ta As Ta As Ta As Ta As Ta As Ta As Ta As Ta As Ta As Ta As Ta As Ta As Ta As Ta As Ta As Ta As Ta As Ta As Ta As Ta As Ta As Ta As Ta As Ta As Ta As Ta As Ta As Ta As Ta As Ta As Ta As Ta As Ta", "substrate_atoms": 132, "positions_from_the_learned_potential_A": [[3.46, 5.05, 6.69], [6.66, 5.07, 6.69], [3.26, 9.84, 7.2], [6.85, 0.26, 7.19], [5.0, 3.39, 7.15], [5.12, 6.71, 7.15], [2.2, 8.01, 7.51], [7.9, 2.1, 7.52], [9.89, 6.39, 7.65], [0.22, 3.73, 7.65], [4.97, 8.84, 7.84], [5.14, 1.27, 7.84], [6.97, 7.02, 8.4], [3.15, 3.09, 8.39], [9.82, 1.91, 8.46], [0.29, 8.21, 8.46], [8.16, 5.16, 8.2], [1.96, 4.95, 8.19], [7.63, 9.94, 9.06], [2.48, 0.17, 9.06], [4.24, 6.19, 9.16], [5.87, 3.92, 9.16], [3.27, 1.91, 10.19], [6.84, 8.2, 10.19], [1.32, 7.56, 10.23], [8.79, 2.55, 10.23], [5.06, 5.06, 10.26], [8.78, 7.54, 10.48], [1.33, 2.57, 10.48], [6.85, 1.76, 10.5], [3.26, 8.35, 10.5], [3.98, 4.14, 11.29], [6.13, 5.97, 11.29], [7.65, 0.16, 11.72], [2.47, 9.96, 11.72], [8.29, 4.9, 12.1], [1.82, 5.21, 12.1], [9.96, 8.34, 12.16], [0.15, 1.77, 12.16], [7.04, 3.08, 12.31], [3.08, 7.04, 12.31], [4.93, 1.35, 12.83], [5.18, 8.76, 12.83], [9.99, 3.71, 12.89], [0.12, 6.4, 12.89], [1.98, 1.98, 13.41], [8.13, 8.13, 13.41], [4.9, 6.83, 13.56], [5.21, 3.29, 13.56], [3.23, 0.15, 13.62], [6.88, 9.96, 13.62], [2.56, 4.93, 14.04], [7.56, 5.18, 14.04], [9.09, 1.02, 14.37], [1.02, 9.09, 14.37], [8.34, 6.88, 15.24], [1.77, 3.23, 15.24], [6.4, 2.5, 15.27], [3.71, 7.61, 15.27], [0.0, 0.0, 15.39], [3.71, 2.5, 15.51], [6.4, 7.61, 15.51], [1.77, 6.88, 15.54], [8.34, 3.23, 15.54], [9.09, 9.09, 16.41], [1.02, 1.02, 16.41], [2.56, 5.18, 16.74], [7.56, 4.93, 16.74], [3.23, 9.96, 17.16], [6.88, 0.15, 17.16], [4.9, 3.29, 17.21], [5.21, 6.83, 17.21], [1.98, 8.13, 17.37], [8.13, 1.98, 17.37], [9.99, 6.4, 17.89], [0.12, 3.71, 17.89], [4.93, 8.76, 17.95], [5.18, 1.35, 17.95], [7.04, 7.04, 18.47], [3.08, 3.08, 18.47], [9.96, 1.77, 18.62], [0.15, 8.34, 18.62], [8.29, 5.21, 18.67], [1.82, 4.9, 18.67], [7.61, 9.99, 19.1], [2.5, 0.12, 19.1], [4.03, 6.08, 19.42], [6.08, 4.03, 19.42], [3.29, 1.82, 20.29], [6.83, 8.29, 20.29], [1.35, 7.56, 20.32], [8.76, 2.56, 20.32], [5.06, 5.06, 20.45], [8.76, 7.56, 20.57], [1.35, 2.56, 20.57], [6.83, 1.82, 20.6], [3.29, 8.29, 20.6], [4.06, 4.08, 21.54], [6.23, 6.11, 21.25], [7.54, 0.21, 21.87], [2.48, 9.98, 21.79], [7.57, 5.43, 22.83], [1.62, 5.33, 22.07], [9.83, 8.36, 22.36], [0.04, 1.78, 22.16], [6.72, 3.39, 22.42], [3.1, 6.95, 22.37], [4.81, 1.32, 22.84], [5.08, 8.65, 23.17], [10.01, 3.72, 22.94], [0.13, 6.46, 23.03], [1.87, 1.92, 23.68], [7.94, 8.02, 23.38], [4.19, 7.02, 24.22], [4.84, 3.37, 23.5], [3.2, 0.16, 23.73], [6.83, 9.8, 23.8], [2.49, 4.74, 23.93], [5.7, 5.58, 23.93], [9.14, 1.07, 24.38], [1.01, 9.13, 24.47], [7.69, 6.26, 26.19], [0.99, 3.51, 24.85], [4.63, 1.39, 26.56], [2.68, 9.58, 26.81], [0.1, 0.15, 25.37], [2.69, 3.27, 26.75], [5.49, 8.49, 26.27], [1.02, 6.53, 26.2], [7.72, 2.98, 26.11], [9.25, 9.63, 26.76], [0.89, 1.35, 26.54], [9.35, 6.39, 38.11], [7.67, 8.08, 37.13], [9.35, 4.71, 35.11], [7.67, 6.4, 34.1], [7.65, 4.7, 32.16], [5.95, 6.37, 31.13], [7.71, 6.45, 29.3], [5.99, 8.05, 27.93], [9.35, 9.77, 38.11], [7.67, 1.34, 37.13], [9.35, 8.08, 35.11], [7.67, 9.77, 34.1], [7.63, 8.09, 32.14], [5.97, 9.8, 31.11], [7.58, 9.81, 29.08], [5.95, 1.5, 28.11], [9.35, 3.02, 38.11], [7.67, 4.71, 37.13], [9.35, 1.34, 35.11], [7.67, 3.02, 34.1], [7.67, 1.34, 32.14], [5.97, 3.02, 31.14], [7.73, 3.01, 29.26], [6.12, 4.73, 28.3], [5.98, 6.39, 38.11], [4.3, 8.08, 37.13], [5.98, 4.71, 35.11], [4.3, 6.4, 34.1], [4.28, 4.71, 32.14], [2.64, 6.41, 31.15], [4.26, 6.4, 29.03], [2.52, 8.17, 28.17], [5.98, 9.77, 38.11], [4.3, 1.34, 37.13], [5.98, 8.08, 35.11], [4.3, 9.77, 34.1], [4.32, 8.08, 32.13], [2.61, 9.74, 31.13], [4.32, 9.81, 29.15], [2.91, 1.34, 27.33], [5.98, 3.02, 38.11], [4.3, 4.71, 37.13], [5.98, 1.34, 35.11], [4.3, 3.02, 34.1], [4.27, 1.34, 32.13], [2.6, 3.05, 31.13], [4.3, 3.08, 29.18], [2.49, 4.67, 28.14], [2.61, 6.39, 38.11], [0.92, 8.08, 37.13], [2.61, 4.71, 35.11], [0.93, 6.4, 34.1], [0.95, 4.71, 32.16], [9.34, 6.39, 31.22], [0.91, 6.44, 29.3], [9.35, 8.08, 28.17], [2.61, 9.77, 38.11], [0.92, 1.34, 37.13], [2.61, 8.08, 35.11], [0.93, 9.77, 34.1], [0.92, 8.09, 32.15], [9.33, 9.75, 31.11], [0.92, 9.83, 29.22], [9.37, 1.32, 28.09], [2.61, 3.02, 38.11], [0.92, 4.71, 37.13], [2.61, 1.34, 35.11], [0.93, 3.02, 34.1], [0.93, 1.32, 32.13], [9.38, 3.03, 31.18], [0.9, 2.97, 29.18], [9.36, 4.77, 28.29]], "relaxed_positions_A": [[3.46, 5.05, 6.69], [6.66, 5.07, 6.69], [3.26, 9.84, 7.2], [6.85, 0.26, 7.19], [5.0, 3.39, 7.15], [5.12, 6.71, 7.15], [2.2, 8.01, 7.51], [7.9, 2.1, 7.52], [9.89, 6.39, 7.65], [0.22, 3.73, 7.65], [4.97, 8.84, 7.84], [5.14, 1.27, 7.84], [6.97, 7.02, 8.4], [3.15, 3.09, 8.39], [9.82, 1.91, 8.46], [0.29, 8.21, 8.46], [8.16, 5.16, 8.2], [1.96, 4.95, 8.19], [7.63, 9.94, 9.06], [2.48, 0.17, 9.06], [4.24, 6.19, 9.16], [5.87, 3.92, 9.16], [3.27, 1.91, 10.19], [6.84, 8.2, 10.19], [1.32, 7.56, 10.23], [8.79, 2.55, 10.23], [5.06, 5.06, 10.26], [8.78, 7.54, 10.48], [1.33, 2.57, 10.48], [6.85, 1.76, 10.5], [3.26, 8.35, 10.5], [3.98, 4.14, 11.29], [6.13, 5.97, 11.29], [7.65, 0.16, 11.72], [2.47, 9.96, 11.72], [8.29, 4.9, 12.1], [1.82, 5.21, 12.1], [9.96, 8.34, 12.16], [0.15, 1.77, 12.16], [7.04, 3.08, 12.31], [3.08, 7.04, 12.31], [4.93, 1.35, 12.83], [5.18, 8.76, 12.83], [9.99, 3.71, 12.89], [0.12, 6.4, 12.89], [1.98, 1.98, 13.41], [8.13, 8.13, 13.41], [4.9, 6.83, 13.56], [5.21, 3.29, 13.56], [3.23, 0.15, 13.62], [6.88, 9.96, 13.62], [2.56, 4.93, 14.04], [7.56, 5.18, 14.04], [9.09, 1.02, 14.37], [1.02, 9.09, 14.37], [8.34, 6.88, 15.24], [1.77, 3.23, 15.24], [6.4, 2.5, 15.27], [3.71, 7.61, 15.27], [0.0, 0.0, 15.39], [3.71, 2.5, 15.51], [6.4, 7.61, 15.51], [1.77, 6.88, 15.54], [8.34, 3.23, 15.54], [9.09, 9.09, 16.41], [1.02, 1.02, 16.41], [2.56, 5.18, 16.74], [7.56, 4.93, 16.74], [3.23, 9.96, 17.16], [6.88, 0.15, 17.16], [4.9, 3.29, 17.21], [5.21, 6.83, 17.21], [1.98, 8.13, 17.37], [8.13, 1.98, 17.37], [9.99, 6.4, 17.89], [0.12, 3.71, 17.89], [4.93, 8.76, 17.95], [5.18, 1.35, 17.95], [7.04, 7.04, 18.47], [3.08, 3.08, 18.47], [9.96, 1.77, 18.62], [0.15, 8.34, 18.62], [8.29, 5.21, 18.67], [1.82, 4.9, 18.67], [7.61, 9.99, 19.1], [2.5, 0.12, 19.1], [4.03, 6.08, 19.42], [6.08, 4.03, 19.42], [3.29, 1.82, 20.29], [6.83, 8.29, 20.29], [1.35, 7.56, 20.32], [8.76, 2.56, 20.32], [5.06, 5.06, 20.45], [8.76, 7.56, 20.57], [1.35, 2.56, 20.57], [6.83, 1.82, 20.6], [3.29, 8.29, 20.6], [4.06, 4.07, 21.54], [6.24, 6.11, 21.24], [7.55, 0.21, 21.87], [2.49, 9.98, 21.79], [7.6, 5.4, 22.8], [1.63, 5.33, 22.07], [9.84, 8.37, 22.35], [0.04, 1.79, 22.17], [6.72, 3.37, 22.41], [3.11, 6.96, 22.36], [4.83, 1.31, 22.83], [5.1, 8.64, 23.13], [10.04, 3.74, 22.93], [0.14, 6.47, 23.01], [1.92, 1.93, 23.63], [7.96, 8.04, 23.39], [4.23, 7.02, 24.2], [4.83, 3.37, 23.5], [3.22, 0.16, 23.72], [6.83, 9.8, 23.79], [2.52, 4.75, 23.93], [5.72, 5.58, 23.9], [9.18, 1.13, 24.38], [0.98, 9.11, 24.46], [7.76, 6.32, 26.09], [1.03, 3.49, 24.87], [4.54, 1.39, 26.58], [2.68, 9.59, 26.8], [0.1, 0.16, 25.36], [2.7, 3.29, 26.73], [5.52, 8.38, 26.19], [0.95, 6.54, 26.15], [7.69, 3.03, 26.05], [9.2, 9.69, 26.74], [0.9, 1.36, 26.52], [9.35, 6.41, 38.12], [7.66, 8.09, 37.14], [9.35, 4.72, 35.12], [7.66, 6.41, 34.11], [7.66, 4.71, 32.15], [5.95, 6.38, 31.12], [7.71, 6.43, 29.27], [6.01, 8.02, 27.88], [9.35, 9.78, 38.12], [7.66, 1.35, 37.14], [9.35, 8.09, 35.12], [7.66, 9.78, 34.11], [7.63, 8.1, 32.14], [5.97, 9.8, 31.11], [7.54, 9.81, 29.06], [5.92, 1.49, 28.02], [9.35, 3.03, 38.12], [7.66, 4.72, 37.14], [9.35, 1.35, 35.12], [7.66, 3.04, 34.11], [7.66, 1.35, 32.13], [5.97, 3.04, 31.12], [7.7, 3.01, 29.21], [6.13, 4.75, 28.21], [5.97, 6.41, 38.12], [4.29, 8.09, 37.14], [5.98, 4.72, 35.12], [4.29, 6.41, 34.11], [4.28, 4.72, 32.14], [2.63, 6.42, 31.12], [4.27, 6.4, 29.0], [2.52, 8.18, 28.11], [5.97, 9.78, 38.12], [4.29, 1.35, 37.14], [5.98, 8.09, 35.12], [4.29, 9.78, 34.11], [4.31, 8.09, 32.13], [2.62, 9.73, 31.07], [4.38, 9.76, 29.09], [2.83, 1.34, 27.47], [5.97, 3.03, 38.12], [4.29, 4.72, 37.14], [5.98, 1.35, 35.12], [4.29, 3.04, 34.11], [4.26, 1.35, 32.12], [2.6, 3.07, 31.1], [4.32, 3.09, 29.13], [2.47, 4.67, 28.1], [2.6, 6.41, 38.12], [0.92, 8.09, 37.14], [2.61, 4.72, 35.12], [0.92, 6.41, 34.11], [0.94, 4.72, 32.15], [9.34, 6.41, 31.21], [0.89, 6.45, 29.25], [9.32, 8.08, 28.12], [2.6, 9.78, 38.12], [0.92, 1.35, 37.14], [2.61, 8.09, 35.12], [0.92, 9.78, 34.11], [0.93, 8.11, 32.15], [9.32, 9.77, 31.09], [0.9, 9.82, 29.16], [9.33, 1.32, 28.03], [2.6, 3.03, 38.12], [0.92, 4.72, 37.14], [2.61, 1.35, 35.12], [0.92, 3.04, 34.11], [0.95, 1.33, 32.12], [9.37, 3.03, 31.14], [0.87, 2.97, 29.13], [9.36, 4.76, 28.23]], "largest_force_eV_per_A": 0.051}, "notes_on_the_results": {"warnings": ["TaAs has few states at its Fermi level, which its faces, strain or doping can therefore move, and it's calculated without spin–orbit coupling.", "The joined cell has rearranged, moving an atom of O in Bi₁₂GeO₂₀ by 2.6 Å, and another search could end elsewhere.", "The crystals have begun to react or mix, and the values include that. These atoms have lost at least half of their shortest bonds to their own crystal, and are bonded to the other: 3 Bi of Bi₁₂GeO₂₀ (from O to Ta) and 3 O of Bi₁₂GeO₂₀ (from Bi to Ta).", "Alone, the slab of TaAs has rearranged, moving an atom of Ta by 2.1 Å. Its bare levels are that slab's, and the work is measured against it.", "The new slab is one more start, and not a search of the face's reconstructions, and the second joined cell is one more placing. A lower joined cell would have a higher work, and could have another line-up and dipole. The comparison with measurements had each search's own bare slabs and joined cell, so it doesn't test a work that is found this way.", "The pairs of endings were ranked before this one was started again, and another could come first if it were too. The standard errors don't allow for that.", "The comparison with measurements had no search of the whole zone, and took every spin–orbit shift from r²SCAN, so it doesn't test how the edges of Bi₁₂GeO₂₀ are found here."]}, "run_times": ["structure search with the learned potential PET-MAD and D3 (204 atoms): 1,024 s on 16 vCPUs (AMD EPYC).", "r²SCAN+rVV10 potentials and edges of a bulk crystal in our DFT code (33 atoms): 10 s on 16 vCPUs (AMD EPYC).", "HSE06 band edges of a bulk crystal in our DFT code (33 atoms): 19 s on 60 vCPUs (AMD EPYC).", "r²SCAN+rVV10 relaxation of a slab in our DFT code, 5 runs (72 to 204 atoms): 90 to 2,045 s each on 16 vCPUs (AMD EPYC, Intel Xeon).", "r²SCAN+rVV10 single point of a slab in our DFT code, 2 runs (204 atoms): 437 to 723 s each on 60 vCPUs (Intel Xeon).", "r²SCAN+rVV10 single point of a slab in our DFT code, 3 runs (72 to 132 atoms): 67 to 472 s each on 16 vCPUs (AMD EPYC, Intel Xeon).", "r²SCAN+rVV10 single point of a slab in our DFT code, 3 runs (132 to 204 atoms): 131 to 453 s each on 32 vCPUs (AMD EPYC, Intel Xeon).", "r²SCAN+rVV10 single point of a slab in our DFT code, 2 runs (72 atoms): 169 to 365 s each on 16 vCPUs (Intel Xeon).", "potentials and band edges of a bulk crystal in our DFT code, in r²SCAN+rVV10 (33 atoms): 13 s on 16 vCPUs (Intel Xeon).", "r²SCAN+rVV10 relaxation of a slab in our DFT code (72 atoms): 206 s on 8 vCPUs (AMD EPYC).", "search of a film's placings with the learned potential PET-MAD and D3 (204 atoms): 95 s on 16 vCPUs (Intel Xeon).", "r²SCAN+rVV10 relaxation of a slab in our DFT code (204 atoms): 889 s on 32 vCPUs (AMD EPYC).", "HSE06 band edges of Bi₁₂GeO₂₀, at listed points and over the zone, in our DFT code (33 atoms): 41 s on 16 vCPUs (AMD EPYC).", "HSE06 band edges of Bi₁₂GeO₂₀ over the zone, without and with spin–orbit coupling, each started from r²SCAN, in our DFT code (33 atoms): 782 s on 16 vCPUs (Intel Xeon)."]}